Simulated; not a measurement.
{"formula": "Sr3In2O5F2", "space_group": "I4/mmm", "property": "lattice thermal conductivity", "of": {"temperature_K": 300}, "method": {"name": "harmonic phonons by finite displacements in r²SCAN", "program": "Our DFT code for the forces and phonopy 4.13 for the interpolation, with our own scripts for the force constants and sums", "known_error": "In our tests of r²SCAN, 11 of 136 crystals with a measured structure had an imaginary mode, and in 7 crystals whose lowest mode was at 20i to 73i cm⁻¹, VASP's lay within 9 cm⁻¹ of it."}, "notes": ["Wavevectors q are in the reciprocal axes of the conventional cell.", "The remaining notes are on the crystal's structure and ground state.", "The gap of an oxide of Zn, Cd, In or tetravalent Sn in r²SCAN is often half the real one."], "structure": {"cell": {"a": 4.146, "c": 21.569}, "sites": [["Sr", "2a", 0, 0, 0], ["Sr", "4e", 0, 0, 0.1762], ["In", "4e", 0, 0, 0.4036], ["O", "2b", 0, 0, 0.5], ["O", "8g", 0, 0.5, 0.1089], ["F", "4e", 0, 0, 0.2893]], "relaxed_in": "r²SCAN", "starting_structure": "a guess, made by putting other elements into a known structure and scaling its cell"}, "values": {"conductivity_W_per_m_K": null}, "ground_state": {"method": "r²SCAN", "program": "our DFT code", "energy_above_hull_meV_per_atom": 108, "magnetic_order": "none"}, "notes_on_the_results": {"notes": ["No conductivity was calculated, since the Boltzmann equation needs every phonon to be real.", "There are imaginary modes at 4 of the 4 wavevectors that were calculated. The lowest calculated mode is 142i cm⁻¹ at q = (1/2, 1/2, 0). It has 63% of its kinetic energy on O and 26% on F. O moves furthest. So the crystal would distort at 0 K, unless zero-point motion prevents it. Heat can make such a structure stable, which harmonic phonons can't show."]}, "run_times": {"this_property": ["Our DFT code, r²SCAN single point (12 atoms, 200 k-points): 15 s on 4 vCPUs (AMD EPYC).", "Our DFT code, r²SCAN single point, 37 runs: from 9 s (12 atoms, 200 k-points) to 26 s (24 atoms, 100 k-points) on 16 vCPUs (AMD EPYC), summing to 11 min.", "Our DFT code, r²SCAN DFPT permittivity and Born charges with their ground state (12 atoms, 64 k-points, further k-points of its own for the field's response): 11 s on 16 vCPUs (AMD EPYC).", "phonopy, phonon spectrum and thermal properties from given force constants (12 atoms): 3 s on 4 vCPUs (AMD EPYC).", "phonopy, phonon density of states from given force constants (12 atoms): 2 s on 4 vCPUs (AMD EPYC).", "Together these used 3.0 vCPU-hours."]}}